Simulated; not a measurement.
{"material": "amorphous Ge₂₁Se₆₃.₂Te₁₅.₈", "family": "chalcogenide glasses", "design": {"Ge": 21, "As": 0, "Sb": 0, "Si": 0, "Ga": 0, "chalcogens": {"Se": 80, "Te": 20}}, "nominal_atomic_percent": {"Ge": 21, "Se": 63.2, "Te": 15.8}, "method": "One small cell of this glass, which a learned potential quenched from the melt. r²SCAN-D3 in the DFT code relaxed the atoms without spin, in a cell whose volume the potential had set, and HSE06 was run on the result. A gap lies between a cell's highest filled and lowest empty levels at Γ. The gap without tail states leaves about four orbitals per hundred atoms out of each band. The formation energy is from the elements' crystals, with no correction. The quench is many orders of magnitude faster than any real melt's, and the glass has no hydrogen or pores, so a deposited film may be denser or lighter. This composition may crystallise or unmix when it is really melted. In tests r²SCAN-D3 lowered the potential's resting cells by 20 to 75 meV/atom, so the potential's structures are approximate.", "check_against_measurements": "None of these values has been checked against measurements.", "atoms_in_the_cell": {"Ge": 17, "Se": 51, "Te": 13}, "shows_crystalline_order": false, "formation_energy_ev_per_atom": -0.098, "r2scan_gap_ev": 1.079, "r2scan_gap_without_tail_states_ev": 1.568, "hse06_gap_ev": 1.616, "hse06_gap_without_tail_states_ev": 2.138, "relaxation": {"converged": true, "steps": 25, "energy_change_ev": -2.229, "largest_force_left_ev_per_angstrom": 0.058}, "structure_from_the_learned_potential": {"cubic_cell_side_angstrom": 13.907, "positions_angstrom": {"Ge": [[11.752, 2.046, 2.404], [3.887, 2.407, 2.357], [13.609, 8.934, 0.815], [8.838, 5.352, 9.788], [6.216, 8.081, 1.585], [0.542, 9.118, 9.402], [13.19, 8.143, 4.211], [6.092, 11.473, 0.33], [4.573, 0.155, 13.509], [8.71, 11.135, 5.49], [2.973, 7.104, 8.25], [8.803, 7.943, 7.341], [4.834, 5.306, 1.829], [13.571, 12.631, 8.956], [13.042, 7.361, 12.216], [10.629, 13.481, 7.117], [11.906, 4.813, 3.76]], "Se": [[6.046, 10.177, 8.288], [1.884, 4.968, 8.445], [1.055, 10.65, 1.687], [13.702, 6.932, 10.016], [10.194, 0.534, 13.586], [1.131, 13.305, 10.738], [2.205, 9.957, 10.876], [7.83, 8.952, 9.303], [9.557, 1.323, 1.831], [10.443, 3.595, 9.581], [4.953, 6.823, 0.004], [5.732, 6.728, 3.491], [12.479, 9.606, 12.757], [11.189, 7.63, 7.357], [4.845, 1.337, 11.45], [12.552, 10.544, 9.393], [7.942, 8.885, 5.32], [0.822, 7.023, 13.867], [6.952, 12.747, 5.143], [9.548, 11.482, 7.685], [11.918, 9.293, 5.892], [12.295, 4.177, 1.483], [4.063, 1.382, 4.517], [4.837, 7.07, 6.78], [1.51, 8.711, 7.274], [2.746, 0.882, 0.933], [4.068, 11.519, 5.803], [11.858, 8.287, 2.266], [11.858, 0.356, 8.974], [4.105, 11.785, 12.979], [13.393, 0.434, 1.787], [11.831, 2.633, 4.697], [9.782, 5.882, 4.063], [6.969, 4.764, 11.172], [1.276, 1.631, 9.975], [2.689, 4.466, 2.351], [10.202, 11.56, 3.685], [9.016, 1.838, 10.245], [13.721, 5.918, 4.82], [9.789, 7.221, 10.962], [8.972, 1.298, 6.979], [1.337, 2.883, 11.962], [6.528, 13.746, 0.923], [8.251, 0.783, 4.798], [7.854, 10.553, 12.924], [8.094, 5.688, 7.56], [5.991, 3.231, 1.587], [5.565, 10.242, 2.292], [0.709, 12.741, 6.84], [8.528, 8.08, 1.055], [11.121, 5.989, 12.529]], "Te": [[1.553, 9.384, 3.851], [11.976, 12.884, 4.95], [5.917, 12.394, 9.624], [3.794, 3.575, 12.151], [8.139, 12.573, 11.335], [3.138, 12.763, 7.809], [12.091, 12.806, 0.225], [3.701, 7.901, 10.64], [8.195, 2.907, 12.442], [3.868, 3.403, 8.121], [8.877, 5.624, 1.689], [3.226, 12.958, 3.82], [4.744, 4.653, 5.837]]}}, "structure_relaxed_by_dft": {"cubic_cell_side_angstrom": 13.907, "positions_angstrom": {"Ge": [[11.86, 2.16, 2.26], [3.83, 2.405, 2.742], [13.577, 8.709, 0.643], [8.659, 5.423, 9.6], [6.316, 8.004, 1.794], [0.766, 9.043, 9.294], [13.267, 8.167, 4.172], [6.15, 11.533, 0.462], [4.562, 0.222, 13.721], [8.626, 11.35, 5.514], [3.237, 6.859, 8.254], [9.086, 8.067, 7.127], [4.823, 5.299, 2.282], [13.736, 12.777, 8.684], [13.0, 7.269, 11.987], [10.574, 13.733, 7.078], [11.945, 4.849, 3.724]], "Se": [[6.257, 10.091, 7.973], [1.93, 4.897, 7.829], [1.126, 10.334, 1.549], [13.626, 6.965, 9.753], [10.412, 0.543, 13.371], [1.5, 13.632, 10.203], [2.317, 9.584, 10.974], [8.028, 8.921, 9.099], [9.673, 1.572, 1.457], [9.798, 3.346, 10.024], [4.959, 6.654, 0.324], [5.777, 6.848, 3.807], [12.436, 9.493, 12.631], [11.456, 8.047, 7.273], [4.618, 1.373, 11.64], [12.931, 10.655, 9.346], [8.09, 9.018, 5.193], [0.749, 6.8, 13.627], [6.787, 12.904, 5.297], [9.605, 11.658, 7.644], [12.309, 9.628, 5.815], [12.635, 4.283, 1.509], [3.59, 1.196, 4.767], [5.464, 6.472, 7.447], [1.934, 8.613, 7.255], [2.76, 1.079, 1.076], [3.995, 11.308, 5.592], [11.909, 8.189, 2.236], [11.925, 0.376, 8.946], [4.08, 11.868, 13.219], [13.432, 0.509, 1.558], [11.8, 2.624, 4.586], [9.679, 5.635, 3.918], [6.378, 5.183, 10.298], [1.061, 2.065, 9.867], [2.674, 4.483, 2.819], [10.098, 11.837, 3.699], [8.175, 2.264, 11.368], [13.542, 5.981, 5.045], [9.605, 7.079, 11.068], [8.931, 1.557, 7.025], [1.14, 2.956, 12.005], [6.565, 13.804, 1.046], [8.13, 0.887, 4.918], [7.881, 10.646, 13.008], [8.888, 5.667, 7.255], [6.008, 3.226, 2.216], [5.696, 10.22, 2.383], [0.748, 12.76, 6.521], [8.56, 7.96, 1.058], [11.156, 5.834, 12.351]], "Te": [[1.785, 8.776, 3.433], [11.857, 13.303, 4.819], [5.444, 11.341, 10.046], [3.624, 3.627, 12.199], [7.681, 12.431, 11.191], [3.125, 12.58, 7.644], [11.864, 12.692, 0.55], [3.853, 7.549, 10.712], [7.111, 4.253, 12.558], [3.678, 3.085, 8.041], [8.921, 5.493, 1.518], [3.202, 12.798, 3.643], [5.333, 4.228, 6.197]]}}, "run_times": ["a learned potential's quench at 0.5 K/ps in LAMMPS, 4 melts to a run, 4 runs (399 to 400 atoms): 3,945 to 5,637 s each on 4 vCPUs (AMD EPYC, Intel Xeon).", "a learned potential's quench of 6 small cells in LAMMPS (81 atoms): 280 s on 4 vCPUs (AMD EPYC).", "r²SCAN-D3 relaxation, 6 runs (80 to 82 atoms): 162 to 786 s each on 16 vCPUs (AMD EPYC, Intel Xeon).", "r²SCAN-D3 single point, 6 runs (80 to 82 atoms): 11 to 46 s each on 16 vCPUs (AMD EPYC, Intel Xeon).", "HSE06 single point, 6 runs (80 to 82 atoms): 34 to 54 s each on 16 vCPUs (AMD EPYC, Intel Xeon)."]}